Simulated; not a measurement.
{"formula": "La4Ni6Al23", "space_group": "C2/m", "property": "Bader charges", "method": {"name": "r²SCAN, with Bader's analysis of the density", "program": "our DFT code", "known_error": "In our tests on over 100 crystals, our DFT code's and VASP's mean charges of an element differed by 0.01 e in the median, and by about 0.3 e at most, in perchlorates, where our DFT code's match a calculation with all the electrons."}, "notes": ["Sites are numbered by element in the order of the structure's list, and are given only where an element's atoms differ by 0.05 e or more.", "A Bader charge is not an oxidation state: in a salt it's usually smaller, and in an alloy it also counts how the atoms share the space.", "Our own script averages the atoms' charges, and gives any maximum of the density on a bond between two like atoms of a non-metal or metalloid to those atoms.", "Electrons between the atoms, as in an electride, count as an atom's unless the density has a maximum there."], "values": {"mean_charges_e": {"La": 1.15, "Ni": -3.45, "Al": 0.7}, "charges_of_unlike_sites_e": {"Ni1": -3.23, "Ni2": -3.38, "Ni3": -3.76, "Al1": -0.41, "Al2": -0.31, "Al3": 1.33, "Al4": 0.74, "Al5": 0.65, "Al6": 1.03, "Al7": 1.39, "Al8": 0.66, "Al9": 0.34, "Al10": 0.97, "Al11": 1.29, "Al12": 0.18}, "mean_basin_volumes_Å3": {"La": 21.8, "Ni": 27.4, "Al": 13.7}}, "structure": {"cell": {"a": 16.179, "b": 4.127, "c": 18.435, "beta": 113.24}, "sites": [["La", "4i", 0.2636, 0, 0.716], ["La", "4i", 0.4297, 0, 0.0937], ["Ni", "4i", 0.006, 0, 0.6294], ["Ni", "4i", 0.2259, 0, 0.8967], ["Ni", "4i", 0.31, 0, 0.4345], ["Al", "2a", 0, 0, 0], ["Al", "4i", 0.0812, 0, 0.1907], ["Al", "4i", 0.0896, 0, 0.5451], ["Al", "4i", 0.0895, 0, 0.7746], ["Al", "4i", 0.1432, 0, 0.3617], ["Al", "4i", 0.2064, 0, 0.0228], ["Al", "4i", 0.2533, 0, 0.5438], ["Al", "4i", 0.2801, 0, 0.177], ["Al", "4i", 0.3736, 0, 0.9033], ["Al", "4i", 0.3958, 0, 0.3444], ["Al", "4i", 0.4277, 0, 0.5605], ["Al", "4i", 0.4686, 0, 0.7155]], "relaxed_in": "r²SCAN", "starting_structure": "a guess, made by putting other elements into another crystal's structure, and relaxing or resizing it with learned potentials"}, "ground_state": {"method": "r²SCAN", "program": "our DFT code", "energy_above_hull_meV_per_atom": 19, "magnetic_order": "none"}, "run_times": {"this_property": ["Our DFT code, r²SCAN single point with Bader charges (33 atoms, 225 k-points): 74 s on 16 vCPUs (AMD EPYC)."]}}